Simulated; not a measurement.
{"property": "how strain changes a point defect's energies", "host": "silicon", "formula": "Si", "defect": "Pt on a site of Si paired with S on a site of Si", "symbol": "Pt_Si–S_Si", "method": "Plane-wave PAW DFT, in a supercell of 256 sites with one k-point away from Γ, Gaussian smearing of 0.01 eV and no symmetry, at 0 K and without vibrations, dispersion or spin–orbit coupling. Each charge starts from its own lowest site, structure and spin, which a search of many sites, rebonded shapes and random moves had found in r²SCAN and HSE06, without strain and with an older build. Other low shapes or spins were tried again here, and any that came lower was taken. HSE06 relaxed the atoms to 0.005 eV/Å without strain, and to 0.01 at each strain of the series. DD-r²SCAN and r²SCAN each moved the atoms again, without strain. Each method has its own lattice and elastic constants, and its cutoff's middle is 390 eV in HSE06, 570 eV in DD-r²SCAN and 570 eV in r²SCAN. DD-r²SCAN is a dielectric-dependent global hybrid on r²SCAN, whose 8.5% of exact exchange is the inverse of r²SCAN's optical permittivity. G₀W₀ gives only the slope of the host's gap, on r²SCAN's orbitals and lattice and among 6×6×6 k-points, and warned that its gap or screening isn't converged. Each relaxed cell was searched for lower electronic states, with an open shell's net spin held. A strained one starts from the unstrained structure and magnetic order, so another form may come lower under strain. Dipoles come from the stress less the perfect supercell's, averaged over the defect's own symmetry. Charged formation energies have Kumagai and Oba's correction, with r²SCAN's static permittivity and its slope in the strain. Their dipoles take the band edge's own slope, in place of the program's estimated offset.", "known_error": "Against measurements, and as a share of their mean size, HSE06 missed the volumes of 12 dopants in Si, Ge, GaAs and diamond by 20% on average, the pressure shifts of 16 levels in Si, Ge, GaAs and InP by 19%, and the traceless dipoles of 6 defects in Si and diamond by 26%, with every clear sign right. Most of those levels' shifts are largely the band's own. No other host was checked, and so no oxide or nitride.", "definitions": "Strain and stress are positive in tension. The conventional cell's a lies along x and its b in the plane of x and y, and tensors are listed as xx, yy, zz, yz, xz and xy. The elastic dipole is minus the formation energy's slope in the strain, with the atoms' chemical potentials fixed. The relaxation volume is that energy's slope in the pressure, where 1 Å³ is 6.24 meV/GPa. It's the crystal's change of volume at a fixed number of sites. An atom's listed neighbours are only its nearest, and may leave out bonds that are over about a tenth longer. A charged defect's values depend on where its electrons go, and have the Fermi level tied to the valence band's top unless they name the conduction band. Where a strain splits either edge, dipoles and slopes take its mean, while the series takes the highest valence state and the lowest conduction one. Under biaxial strain the crystal is a film on the named plane with a free face, and under uniaxial stress a bar along the named direction with free sides, both by linear elasticity. Slopes are for the printed orientation under each equivalent plane or direction. The series takes at each sign the one that lowers the energy most, as if the defect could turn. Each charge is oriented and turned by itself, so the difference of two charges' printed slopes needn't be a level's.", "notes": ["At the charge 0: Another spin lay close in the search, so the spin is uncertain.", "By the search it can also take the charge -2, at which it wasn't strained."], "host_crystal": {"space_group": "Fd-3m", "a_b_c_Å": {"HSE06": [5.439, 5.439, 5.439], "DD-r²SCAN": [5.438, 5.438, 5.438], "r²SCAN": [5.444, 5.444, 5.444]}, "volume_per_atom_Å3": {"HSE06": 20.11, "DD-r²SCAN": 20.1, "r²SCAN": 20.17}, "bulk_modulus_GPa": {"HSE06": 98, "DD-r²SCAN": 99, "r²SCAN": 97}, "elastic_constants_in_HSE06_GPa": {"C11": 169, "C12": 63, "C44": 81}, "band_gap_eV": {"HSE06": 1.14, "DD-r²SCAN": 1.13, "r²SCAN": 0.77}, "gap_under_pressure_meV_per_GPa": {"HSE06": -17.8, "DD-r²SCAN": -17.0, "r²SCAN": -17.7, "G₀W₀": -15.4}, "dipole_to_add_per_unit_charge_for_the_conduction_band_in_HSE06_eV": [-1.7, -1.7, -1.7, 0.0, 0.0, 0.0]}, "states": [{"charge": 2, "net_spin_μB": 0, "structure_in_HSE06": {"point_group_within_0.04_Å": "3m", "in_words": "One S has 3 Si at 2.35 Å and 1 Pt at 2.46 Å, and lies 0.30 Å from a site of Si, which in the perfect crystal has 4 neighbours at a mean 2.35 Å. One Pt has 3 Si at 2.35 Å and 1 S at 2.46 Å, and lies 0.19 Å from a site of Si, which in the perfect crystal has 4 neighbours at a mean 2.35 Å.", "nearest_atoms_Å": ["S -0.71 -0.71 0.71", "Pt 0.71 0.71 -0.71", "Si 2.18 -0.38 -2.18", "Si -0.38 2.18 -2.18", "Si -1.98 -1.98 -0.80", "Si 2.18 2.18 0.38", "Si 0.80 -1.98 1.98", "Si -1.98 0.80 1.98"]}, "Bader_charges_and_volumes_in_HSE06": "S -1.24 e and 24.5 Å³; Pt -1.33 e and 28.8 Å³", "elastic_dipole_eV": {"HSE06": [-2.3, -2.3, -2.3, -6.1, -6.1, 6.1], "DD-r²SCAN": [-2.1, -2.1, -2.1, -6.1, -6.1, 6.1], "r²SCAN": [-1.9, -1.9, -1.9, -5.9, -5.9, 5.9]}, "relaxation_volume_Å3": {"HSE06": -3.7, "DD-r²SCAN": -3.5, "r²SCAN": -3.2}, "relaxation_volume_with_the_Fermi_level_at_the_conduction_band_Å3": {"HSE06": -9.4, "DD-r²SCAN": -8.9, "r²SCAN": -8.8}, "slopes_of_the_formation_energy": {"meV_per_%_of_biaxial_strain": {"(0 0 1), (0 1 0), (1 0 0)": {"HSE06": 28, "DD-r²SCAN": 27, "r²SCAN": 24}}, "meV_per_%_of_strain_under_uniaxial_stress": {"[1 1 0], [1 0 -1], [0 1 -1]": {"HSE06": -52, "DD-r²SCAN": -52, "r²SCAN": -52}, "[1 -1 0], [0 1 1], [1 0 1]": {"HSE06": 78, "DD-r²SCAN": 78, "r²SCAN": 74}}}}, {"charge": 1, "net_spin_μB": 1, "structure_in_HSE06": {"point_group_within_0.04_Å": "m", "in_words": "One Pt has 3 Si at 2.32 to 2.34 Å and 1 S at 2.45 Å, and lies 0.19 Å from a site of Si, which in the perfect crystal has 4 neighbours at a mean 2.35 Å. One S has 3 Si at 2.33 Å and 1 Pt at 2.45 Å, and lies 0.28 Å from a site of Si, which in the perfect crystal has 4 neighbours at a mean 2.35 Å. The largest moments, in μB, are 0.25 on Pt, 0.13 on Si and 0.12 on Si.", "nearest_atoms_Å": ["Pt -0.70 -0.72 0.70", "S 0.70 0.72 -0.70", "Si -2.14 0.38 2.15", "Si 1.98 -0.77 -1.98", "Si -0.79 1.98 -1.97", "Si 1.97 1.98 0.79", "Si -2.23 -2.08 -0.44", "Si 0.43 -2.08 2.23"]}, "Bader_charges_and_volumes_in_HSE06": "Pt -1.42 e and 29.1 Å³; S -1.27 e and 24.4 Å³", "elastic_dipole_eV": {"HSE06": [-1.2, -5.5, -1.2, -5.7, -2.1, 5.7], "DD-r²SCAN": [-1.0, -5.3, -1.0, -5.7, -2.1, 5.7], "r²SCAN": [-0.9, -5.1, -0.9, -5.6, -2.0, 5.6]}, "relaxation_volume_Å3": {"HSE06": -4.2, "DD-r²SCAN": -4.0, "r²SCAN": -3.8}, "relaxation_volume_with_the_Fermi_level_at_the_conduction_band_Å3": {"HSE06": -7.1, "DD-r²SCAN": -6.7, "r²SCAN": -6.6}, "slopes_of_the_formation_energy": {"meV_per_%_of_biaxial_strain": {"(0 0 1), (1 0 0)": {"HSE06": 58, "DD-r²SCAN": 56, "r²SCAN": 53}, "(0 1 0)": {"HSE06": -17, "DD-r²SCAN": -18, "r²SCAN": -18}}, "meV_per_%_of_strain_under_uniaxial_stress": {"[1 1 0], [0 1 -1]": {"HSE06": -34, "DD-r²SCAN": -35, "r²SCAN": -35}, "[1 -1 0], [0 1 1]": {"HSE06": 88, "DD-r²SCAN": 87, "r²SCAN": 84}, "[1 0 -1]": {"HSE06": -31, "DD-r²SCAN": -31, "r²SCAN": -30}, "[1 0 1]": {"HSE06": 15, "DD-r²SCAN": 14, "r²SCAN": 13}}}}, {"charge": 0, "net_spin_μB": 2, "structure_in_HSE06": {"point_group_within_0.04_Å": "3m", "in_words": "One S has 3 Si at 2.32 Å and 1 Pt at 2.42 Å, and lies 0.26 Å from a site of Si, which in the perfect crystal has 4 neighbours at a mean 2.35 Å. One Pt has 3 Si at 2.32 Å and 1 S at 2.42 Å, and lies 0.19 Å from a site of Si, which in the perfect crystal has 4 neighbours at a mean 2.35 Å. The largest moments, in μB, are 0.50 on Pt, 0.17 on Si, 0.17 on Si and 0.17 on Si.", "nearest_atoms_Å": ["S 0.70 0.70 0.70", "Pt -0.70 -0.70 -0.70", "Si -0.78 1.96 1.96", "Si 1.96 1.96 -0.78", "Si 1.96 -0.78 1.96", "Si 0.44 -2.13 -2.13", "Si -2.13 -2.13 0.44", "Si -2.13 0.44 -2.13"]}, "Bader_charges_and_volumes_in_HSE06": "S -1.30 e and 24.1 Å³; Pt -1.50 e and 29.3 Å³", "elastic_dipole_eV": {"HSE06": [-2.9, -2.9, -2.9, 3.0, 3.0, 3.0], "DD-r²SCAN": [-2.8, -2.8, -2.8, 3.0, 3.0, 3.0], "r²SCAN": [-2.6, -2.6, -2.6, 3.0, 3.0, 3.0]}, "relaxation_volume_Å3": {"HSE06": -4.7, "DD-r²SCAN": -4.5, "r²SCAN": -4.4}, "slopes_of_the_formation_energy": {"meV_per_%_of_biaxial_strain": {"(0 0 1), (0 1 0), (1 0 0)": {"HSE06": 36, "DD-r²SCAN": 35, "r²SCAN": 34}}, "meV_per_%_of_strain_under_uniaxial_stress": {"[1 1 0], [0 1 1], [1 0 1]": {"HSE06": -15, "DD-r²SCAN": -15, "r²SCAN": -16}, "[1 -1 0], [1 0 -1], [0 1 -1]": {"HSE06": 49, "DD-r²SCAN": 48, "r²SCAN": 47}}}}], "levels": [{"transition": "(+2/+1)", "above_the_valence_band_eV": {"HSE06": 0.29, "DD-r²SCAN": 0.26, "r²SCAN": 0.12}, "growth_of_its_distance_from_the_valence_band_meV_per_GPa": {"HSE06": -3, "DD-r²SCAN": -3, "r²SCAN": -4}, "growth_of_its_distance_from_the_conduction_band_meV_per_GPa": {"HSE06": -14, "DD-r²SCAN": -14, "r²SCAN": -14}}, {"transition": "(+1/0)", "above_the_valence_band_eV": {"HSE06": 0.7, "DD-r²SCAN": 0.66, "r²SCAN": 0.49}, "growth_of_its_distance_from_the_valence_band_meV_per_GPa": {"HSE06": -3, "DD-r²SCAN": -3, "r²SCAN": -4}, "growth_of_its_distance_from_the_conduction_band_meV_per_GPa": {"HSE06": -15, "DD-r²SCAN": -14, "r²SCAN": -14}}], "agreement_of_the_methods": "Each of the defect's volumes and slopes has 3 methods. Of the 19 that aren't close to zero, they agree on every sign, and their range is a median 6% of the largest size. They agree on the order of the charges' volumes.", "series_in_HSE06": {"hydrostatic_pressure": {"volume_change_%": [-1.5, 0.0, 1.5], "pressure_GPa": [1.52, 0.0, -1.42], "band_gap_eV": [1.109, 1.136, 1.162], "charge_+2": {"change_in_formation_energy_meV": [-34, 0, 31], "the_same_at_the_conduction_band_meV": [-88, 0, 83], "mean_distance_from_S_to_its_3_nearest_Si_Å": [2.333, 2.346, 2.36], "mean_distance_from_Pt_to_its_3_nearest_Si_Å": [2.34, 2.348, 2.356]}, "charge_+1": {"change_in_formation_energy_meV": [-40, 0, 36], "the_same_at_the_conduction_band_meV": [-67, 0, 62], "mean_distance_from_Pt_to_its_3_nearest_Si_Å": [2.326, 2.334, 2.341], "mean_distance_from_S_to_its_3_nearest_Si_Å": [2.317, 2.331, 2.345]}, "charge_0": {"change_in_formation_energy_meV": [-45, 0, 41], "mean_distance_from_S_to_its_3_nearest_Si_Å": [2.302, 2.316, 2.33], "mean_distance_from_Pt_to_its_3_nearest_Si_Å": [2.317, 2.324, 2.331]}, "(+2/+1)_above_the_valence_band_eV": [0.288, 0.294, 0.3], "(+1/0)_above_the_valence_band_eV": [0.696, 0.701, 0.706]}, "biaxial_strain_on_(0 0 1)_unless_another_is_named": {"strain_%": [-2.0, -1.0, 0.0, 1.0, 2.0], "stress_GPa": [-3.92, -1.9, 0.0, 1.8, 3.49], "volume_change_per_unit_strain": 1.26, "band_gap_eV": [0.89, 1.015, 1.136, 0.965, 0.799], "rise_of_the_valence_top_beyond_its_mean_slope_meV": [97, 46, 0, 86, 169], "what_spin–orbit_coupling_would_add_to_that_rise_meV": [0, 0, 0, -14, -16], "charge_+2": {"change_in_formation_energy_meV": [74, 49, 0, 185, 340], "the_same_at_the_conduction_band_meV": [-418, -193, 0, -157, -334], "mean_distance_from_S_to_its_3_nearest_Si_Å": [2.325, 2.335, 2.346, 2.358, 2.371], "mean_distance_from_Pt_to_its_3_nearest_Si_Å": [2.336, 2.342, 2.348, 2.355, 2.362]}, "charge_+1": {"plane": ["(0 0 1)", "(0 0 1)", null, "(0 1 0)", "(0 1 0)"], "change_in_formation_energy_meV": [-113, -45, 0, 57, 92], "the_same_at_the_conduction_band_meV": [-359, -166, 0, -114, -245], "mean_distance_from_Pt_to_its_3_nearest_Si_Å": [2.323, 2.328, 2.334, 2.34, 2.347], "mean_distance_from_S_to_its_3_nearest_Si_Å": [2.308, 2.319, 2.331, 2.343, 2.356]}, "charge_0": {"change_in_formation_energy_meV": [-120, -47, 0, 26, 34], "mean_distance_from_S_to_its_3_nearest_Si_Å": [2.294, 2.304, 2.316, 2.328, 2.34], "mean_distance_from_Pt_to_its_3_nearest_Si_Å": [2.315, 2.319, 2.324, 2.33, 2.337]}, "(+2/+1)_above_the_valence_band_eV": [0.107, 0.2, 0.294, 0.166, 0.047], "(+1/0)_above_the_valence_band_eV": [0.694, 0.699, 0.701, 0.67, 0.643]}, "uniaxial_stress_along_[1 1 0]_unless_another_is_named": {"strain_%": [-1.0, 0.0, 1.0], "stress_GPa": [-1.76, 0.0, 1.7], "volume_change_per_unit_strain": 0.59, "band_gap_eV": [1.027, 1.136, 1.048], "rise_of_the_valence_top_beyond_its_mean_slope_meV": [74, 0, 40], "what_spin–orbit_coupling_would_add_to_that_rise_meV": [-13, 0, -5], "charge_+2": {"direction": ["[1 -1 0]", null, "[1 1 0]"], "change_in_formation_energy_meV": [65, 0, 21], "the_same_at_the_conduction_band_meV": [-153, 0, -155], "mean_distance_from_S_to_its_3_nearest_Si_Å": [2.338, 2.346, 2.349], "mean_distance_from_Pt_to_its_3_nearest_Si_Å": [2.344, 2.348, 2.35]}, "charge_+1": {"direction": ["[1 -1 0]", null, "[1 1 0]"], "change_in_formation_energy_meV": [-43, 0, 0], "the_same_at_the_conduction_band_meV": [-152, 0, -88], "mean_distance_from_Pt_to_its_3_nearest_Si_Å": [2.33, 2.334, 2.335], "mean_distance_from_S_to_its_3_nearest_Si_Å": [2.324, 2.331, 2.334]}, "charge_0": {"direction": ["[1 -1 0]", null, "[1 1 0]"], "change_in_formation_energy_meV": [-53, 0, -20], "mean_distance_from_S_to_its_3_nearest_Si_Å": [2.309, 2.316, 2.32], "mean_distance_from_Pt_to_its_3_nearest_Si_Å": [2.321, 2.324, 2.326]}, "(+2/+1)_above_the_valence_band_eV": [0.187, 0.294, 0.273], "(+1/0)_above_the_valence_band_eV": [0.691, 0.701, 0.681]}}, "run_times": ["HSE06 relaxation and search for lower states of the perfect supercell, in the DFT code (256 atoms): 30 s on one H200.", "HSE06 relaxation and search for lower states, in the DFT code, 3 runs (256 atoms): 40 to 112 s each on one H100.", "HSE06 relaxations and searches for lower states under strain of the perfect supercell, in the DFT code, 3 runs (256 atoms): 59 to 105 s each on one H100.", "HSE06 relaxations and searches for lower states under strain of the perfect supercell, in the DFT code, 2 runs (256 atoms): 61 to 65 s each on one H200.", "HSE06 relaxations and searches for lower states under strain, in the DFT code, 3 runs (256 atoms): 295 to 331 s each on one H100.", "r²SCAN relaxation and search for lower states of the perfect supercell, in the DFT code (256 atoms): 229 s on 16 vCPUs (AMD EPYC).", "r²SCAN relaxation, in the DFT code (256 atoms): 338 s on 16 vCPUs (AMD EPYC 9755).", "r²SCAN relaxation, in the DFT code (256 atoms): 270 s on 8 vCPUs (AMD EPYC 9755).", "HSE06 relaxation, in the DFT code, 2 runs (256 atoms): 14 to 21 s each on one H100.", "DD-r²SCAN relaxation and search for lower states of the perfect supercell, in the DFT code (256 atoms): 62 s on one H200.", "DD-r²SCAN relaxation and search for lower states, in the DFT code, 3 runs (256 atoms): 75 to 103 s each on one H100.", "r²SCAN relaxation and search for lower states, in the DFT code, 3 runs (256 atoms): 513 to 1,027 s each on 16 vCPUs (AMD EPYC 9755, Intel Xeon 6975P-C)."]}